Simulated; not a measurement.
{"material": "Pm-3m ScPt(110) on I-42d CaGeN₂(001)", "family": "metals on semiconductors and insulators", "design": {"substrate": "CaGeN2", "film": "ScPt", "fit": 1}, "method": "One abrupt interface between two stoichiometric slabs in vacuum, at 0 K, with the film strained to the substrate. Indices are on the axes of each space group's standard setting. Each crystal was relaxed beforehand in r²SCAN+rVV10 in VASP. The learned potential PET-MAD ranked its faces and endings, and with D3 chose the arrangement, and but for magnetic metals and some other magnets set the film's thinning and inner displacements and each slab's far face, which DFT holds as they are. r²SCAN+rVV10 in our DFT code (PAW, 480 eV, dipole correction) relaxed up to 6 Å on each side of the interface, and the same atoms of each slab alone, for up to three pairs of endings. The values are those of the pair with the highest work of separation less the cost of its two cuts, which is the potential's less what the bare slabs gain in DFT. Band edges are those of the unstrained bulk crystals in HSE06, plus any spin–orbit shift from r²SCAN in VASP, lined up by the atoms' potentials in each slab's middle, and followed to the interface along any field there.", "check_against_measurements": {"summary": "The barriers were compared with published measurements on 249 pairs, whatever face was measured and with a pair's two barriers related by its measured gap, and were 0.45 eV off for electrons and 0.53 for holes (root mean square), with the largest misses on wide gaps. Their differences between two substrates under one metal beat predicting none, though for electrons only narrowly without the gaps of over 5 eV, but those between two metals on one substrate didn't: they were 0.44 eV off against 0.38, though 70% of those measured at 0.2 eV or more had the right sign. The works were compared with those of 62 pairs, mostly from liquid drops on ceramics or glass and then raised by 28% (the median by which the solid metals' calculated surface energies exceed their liquids' measured surface tensions), and were 0.76 J/m² too high on average, most of all on nitrides, SiC and diamond, and their differences were worse than predicting none (1.04 against 0.54 J/m²). The dipole is unchecked. Where two metals' barriers were calculated to differ by 0.65 eV or more, the measured difference was typically a third of that, so a ranking of metals is the calculation's, and may not hold in real contacts. The 25 electron barriers that were calculated at 0.6 eV or less, with 1.5 eV or more for holes, were 0.5 eV too low on average. About a fifth of the library was added after this comparison: most of its magnets, ordered alloys and semimetals, every crystal of over 24 atoms, and those with Pr, Nd or a noble gas. Eleven electron barriers with those metals, seven of them Cr's, were then 0.77 eV off, or 0.43 without Cr on BN, which was 2.2 eV too low. Three more were stopped unfinished.", "properties": {"electron barrier": {"bar": "missed, with an error in a change of substrate of 0.63 eV, against a bar of 0.40 and 1.31 for predicting no change", "least_change_taken_as_resolved": "0.65 eV"}, "hole barrier": {"bar": "missed, with an error in a change of substrate of 0.80 eV, against a bar of 0.40 and 1.71 for predicting no change", "least_change_taken_as_resolved": "0.8 eV"}}, "failed": {"a barrier's change between two metals on one substrate": "an error of 0.44 eV, against a bar of 0.40 and 0.38 for predicting no change", "work of separation": "an error in a change of 1.04 J/m², against a bar of 0.45 and 0.54 for predicting no change"}}, "known_limit": "Against measurements of liquid metals on crystals with a gap, this method's works of separation did worse than predicting no change. They are those of ideal, clean faces, and can be many times the measured ones, above all on diamond, SiC and nitrides.", "warnings": ["Nothing tests how far the two crystals would react in time, or whether this interface could be grown. Other faces, endings or oxygen contents can give very different values."], "caution": "Some of these results are doubtful; see the notes after them.", "substrate": {"formula": "CaGeN2", "space_group": "I-42d", "lattice_lengths_A": [5.435, 5.435, 7.067], "face": "(001)", "cells_in_the_ending": 1, "outer_planes_before_relaxing": "N, CaGe at 0.9 Å, N₂ at 1.8 Å, CaGe at 2.7 Å (the cut goes through a plane of N₂, and leaves it partly filled, with N)", "on_the_relaxed_bare_face": "each element's outermost atom lies at a depth of 0.0 Å for N, 0.1 Å for Ca and 0.6 Å for Ge", "hse06_gap_eV": 4.01, "r2scan_rvv10_gap_without_spin_orbit_coupling_eV": 3.28, "spin_orbit_coupling_included": true, "bare_ionisation_energy_eV": 5.28, "bare_electron_affinity_eV": 1.27}, "film": {"formula": "ScPt", "space_group": "Pm-3m", "lattice_lengths_A": [3.282, 3.282, 3.282], "face": "(110)", "cells_in_the_ending": 1, "outer_planes_before_relaxing": "ScPt, ScPt at 2.3 Å", "on_the_relaxed_bare_face": "each element's outermost atom lies at a depth of 0.0 Å for Sc and 0.3 Å for Pt", "note": "The lattice lengths are the unstrained crystal's, and the bare levels the strained film's.", "bare_work_function_eV": 3.71}, "fit": "6 cells of ScPt(110) on 3 of CaGeN₂(001), with [1-11] along [010], in 88.6 Å² and 192 atoms; the film is strained by +1.4% and −4.4% in the plane and +1.7% along its normal", "values": {"electron_barrier_eV": 1.68, "hole_barrier_eV": 2.33, "work_of_separation_J_per_m2": 2.46, "shortest_distance_across_A": 1.97, "interface_dipole_eV": 0.77}, "standard_errors": {}, "definitions": {"electron_barrier_eV": "The substrate's conduction edge less the Fermi level.", "hole_barrier_eV": "The Fermi level less the substrate's valence edge.", "work_of_separation_J_per_m2": "The energy to part the interface into two relaxed slabs, with the film still strained.", "shortest_distance_across_A": "The shortest distance between an atom of the substrate and one of the film.", "interface_dipole_eV": "How far joining raises the film's levels against the substrate's, from where a common vacuum level puts them."}, "search": ["the learned potential PET-MAD, with D3's dispersion, relaxed 32 placings, and has a work of separation of 2.52 J/m² for this one", "CaGeN₂ ends, before relaxing and in one cell of its face, in N, CaGe at 0.9 Å, N₂ at 1.8 Å, CaGe at 2.7 Å (the cut goes through a plane of N₂, and leaves it partly filled, with N)", "ScPt ends, before relaxing and in one cell of its face, in ScPt, ScPt at 2.3 Å"], "other_endings": [], "bonding": "shortest distance across 1.97 Å (Sc–N, the film's atom first); contacts within 1.17 times their covalent radii and 0.7 Å of both atoms' shortest: Sc–N 6.8 per nm² at 1.97–2.18 Å, Pt–N 1.1 per nm² at 2.15 Å, Pt–Ge 2.3 per nm² at 2.52–2.55 Å, Sc–Ge 1.1 per nm² at 2.67 Å, Pt–Ca 3.4 per nm² at 2.76–3.52 Å, Sc–Ca 1.1 per nm² at 3.20 Å", "structure": {"cell_A": [[5.435, 0.0, 0.0], [0.0, 16.306, 0.0], [0.0, 0.0, 43.2]], "symbols": "N Ca Ge N N Ca Ge N N Ca Ge N N Ca Ge N N Ca Ge N N Ca Ge N N Ca Ge N N Ca Ge N N Ca Ge N N Ca Ge N N Ca Ge N N Ca Ge N N Ca Ge N N Ca Ge N N Ca Ge N N Ca Ge N N Ca Ge N N Ca Ge N N Ca Ge N N Ca Ge N N Ca Ge N N Ca Ge N N Ca Ge N N Ca Ge N N Ca Ge N N Ca Ge N N Ca Ge N N Ca Ge N N Ca Ge N N Ca Ge N N Ca Ge N N Ca Ge N N Ca Ge N Sc Pt Sc Pt Sc Pt Sc Pt Sc Pt Sc Pt Sc Pt Sc Pt Sc Pt Sc Pt Sc Pt Sc Pt Sc Pt Sc Pt Sc Pt Sc Pt Sc Pt Sc Pt Sc Pt Sc Pt Sc Pt Sc Pt Sc Pt Sc Pt Sc Pt Sc Pt Sc Pt Sc Pt Sc Pt Sc Pt", "substrate_atoms": 132, "positions_from_the_learned_potential_A": [[0.78, 1.96, 6.51], [2.79, 2.73, 6.89], [0.26, 5.88, 7.18], [4.09, 0.88, 7.98], [1.36, 4.58, 7.89], [0.1, 2.78, 8.83], [2.73, 5.41, 8.85], [3.63, 4.01, 9.67], [1.81, 1.28, 9.81], [5.41, 5.44, 10.63], [2.73, 2.69, 10.62], [1.35, 3.63, 11.47], [4.07, 1.78, 11.55], [2.72, 5.44, 12.39], [0.0, 2.72, 12.39], [0.93, 1.36, 13.27], [4.51, 4.08, 13.27], [2.72, 2.72, 14.16], [0.0, 5.44, 14.16], [4.08, 0.93, 15.04], [1.36, 4.51, 15.04], [0.0, 2.72, 15.92], [2.72, 5.44, 15.92], [3.65, 4.08, 16.81], [1.79, 1.36, 16.81], [0.0, 5.44, 17.69], [2.72, 2.72, 17.69], [1.36, 3.65, 18.57], [4.08, 1.79, 18.57], [2.72, 5.44, 19.46], [0.0, 2.72, 19.46], [0.94, 1.37, 20.29], [4.58, 4.12, 20.29], [2.79, 2.69, 21.07], [0.16, 5.32, 21.28], [4.16, 1.01, 22.13], [1.77, 4.6, 21.84], [0.08, 2.92, 22.85], [2.74, 5.48, 23.17], [2.31, 4.64, 24.83], [1.84, 1.58, 23.74], [5.27, 0.38, 24.5], [2.63, 2.7, 25.04], [4.51, 2.61, 25.01], [0.78, 7.4, 6.51], [2.79, 8.17, 6.89], [0.26, 11.32, 7.18], [4.09, 6.32, 7.98], [1.36, 10.02, 7.89], [0.1, 8.22, 8.83], [2.73, 10.85, 8.85], [3.63, 9.44, 9.67], [1.81, 6.72, 9.81], [5.41, 10.87, 10.63], [2.73, 8.12, 10.62], [1.35, 9.07, 11.47], [4.07, 7.22, 11.55], [2.72, 10.87, 12.39], [0.0, 8.15, 12.39], [0.93, 6.79, 13.27], [4.51, 9.51, 13.27], [2.72, 8.15, 14.16], [0.0, 10.87, 14.16], [4.08, 6.36, 15.04], [1.36, 9.94, 15.04], [0.0, 8.15, 15.92], [2.72, 10.87, 15.92], [3.65, 9.51, 16.81], [1.79, 6.79, 16.81], [0.0, 10.87, 17.69], [2.72, 8.15, 17.69], [1.36, 9.08, 18.57], [4.08, 7.22, 18.57], [2.72, 10.87, 19.46], [0.0, 8.15, 19.46], [0.84, 6.87, 20.5], [4.54, 9.51, 20.4], [2.67, 8.27, 21.23], [0.03, 10.87, 21.31], [4.59, 5.41, 22.82], [1.38, 10.0, 22.28], [0.19, 7.9, 22.96], [2.69, 11.02, 23.19], [3.34, 9.97, 24.6], [2.46, 7.3, 23.37], [5.22, 5.17, 24.98], [3.2, 8.07, 24.93], [5.02, 7.62, 25.09], [0.78, 12.83, 6.51], [2.79, 13.61, 6.89], [0.26, 0.45, 7.18], [4.09, 11.75, 7.98], [1.36, 15.45, 7.89], [0.1, 13.65, 8.83], [2.73, 16.28, 8.85], [3.63, 14.88, 9.67], [1.81, 12.16, 9.81], [5.41, 0.0, 10.63], [2.73, 13.56, 10.62], [1.35, 14.5, 11.47], [4.07, 12.65, 11.55], [2.72, 0.0, 12.39], [0.0, 13.59, 12.39], [0.93, 12.23, 13.27], [4.51, 14.95, 13.27], [2.72, 13.59, 14.16], [0.0, 0.0, 14.16], [4.08, 11.8, 15.04], [1.36, 15.38, 15.04], [0.0, 13.59, 15.92], [2.72, 0.0, 15.92], [3.65, 14.95, 16.81], [1.79, 12.23, 16.81], [0.0, 0.0, 17.69], [2.72, 13.59, 17.69], [1.36, 14.52, 18.57], [4.08, 12.66, 18.57], [2.72, 0.0, 19.46], [0.0, 13.59, 19.46], [0.92, 12.23, 20.37], [4.52, 14.92, 20.42], [2.68, 13.58, 21.38], [0.02, 0.05, 21.2], [4.15, 11.75, 22.29], [1.4, 15.5, 22.1], [5.38, 13.76, 22.77], [2.73, 0.12, 22.98], [3.66, 15.02, 23.81], [1.79, 12.59, 23.66], [0.1, 11.18, 24.63], [2.61, 13.85, 24.85], [3.76, 12.61, 25.94], [2.36, 13.27, 36.69], [5.08, 13.28, 36.4], [4.17, 14.64, 34.28], [3.27, 11.92, 34.33], [2.36, 13.27, 31.97], [5.08, 13.27, 31.97], [4.15, 14.64, 29.66], [2.94, 11.83, 29.74], [2.38, 13.17, 27.43], [5.14, 13.47, 27.35], [4.17, 10.56, 36.69], [1.45, 10.56, 36.4], [0.55, 11.92, 34.28], [5.08, 9.2, 34.33], [4.17, 10.56, 31.97], [1.45, 10.56, 31.97], [0.22, 11.94, 29.6], [4.55, 9.35, 29.33], [3.41, 10.51, 26.64], [0.86, 10.67, 27.46], [2.36, 5.12, 36.69], [5.08, 5.13, 36.4], [4.17, 6.48, 34.28], [3.27, 3.77, 34.33], [2.36, 5.12, 31.97], [5.08, 5.12, 31.97], [4.13, 6.64, 29.67], [3.34, 3.82, 29.67], [2.36, 5.04, 26.98], [5.08, 5.16, 27.77], [0.55, 7.84, 36.69], [3.27, 7.84, 36.4], [2.36, 9.2, 34.28], [1.46, 6.48, 34.33], [0.55, 7.84, 31.97], [3.26, 7.84, 31.97], [1.9, 9.2, 29.54], [1.44, 6.42, 29.71], [0.17, 7.88, 26.95], [2.8, 7.74, 27.44], [4.17, 2.4, 36.69], [1.45, 2.41, 36.4], [0.55, 3.77, 34.28], [5.08, 1.05, 34.33], [4.17, 2.4, 31.97], [1.45, 2.4, 31.97], [0.67, 3.69, 29.64], [0.05, 1.01, 29.55], [4.61, 2.46, 27.04], [1.83, 2.23, 27.42], [0.55, 15.99, 36.69], [3.27, 16.0, 36.4], [2.36, 1.05, 34.28], [1.46, 14.64, 34.33], [0.55, 15.99, 31.97], [3.26, 15.99, 31.97], [2.72, 1.07, 29.66], [1.39, 14.51, 29.68], [0.99, 15.89, 27.39], [3.67, 16.04, 27.47]], "relaxed_positions_A": [[0.78, 1.96, 6.51], [2.79, 2.73, 6.89], [0.26, 5.88, 7.18], [4.09, 0.88, 7.98], [1.36, 4.58, 7.89], [0.1, 2.78, 8.83], [2.73, 5.41, 8.85], [3.63, 4.01, 9.67], [1.81, 1.28, 9.81], [5.41, 5.44, 10.63], [2.73, 2.69, 10.62], [1.35, 3.63, 11.47], [4.07, 1.78, 11.55], [2.72, 5.44, 12.39], [0.0, 2.72, 12.39], [0.93, 1.36, 13.27], [4.51, 4.08, 13.27], [2.72, 2.72, 14.16], [0.0, 5.44, 14.16], [4.08, 0.93, 15.04], [1.36, 4.51, 15.04], [0.0, 2.72, 15.92], [2.72, 5.44, 15.92], [3.65, 4.08, 16.81], [1.79, 1.36, 16.81], [0.0, 5.44, 17.69], [2.72, 2.72, 17.69], [1.36, 3.65, 18.57], [4.08, 1.79, 18.57], [2.72, 5.44, 19.46], [0.0, 2.72, 19.46], [0.95, 1.36, 20.26], [4.58, 4.12, 20.28], [2.77, 2.69, 21.1], [0.15, 5.33, 21.27], [4.16, 1.01, 22.1], [1.77, 4.61, 21.82], [0.07, 2.92, 22.85], [2.74, 5.49, 23.17], [2.3, 4.63, 24.82], [1.84, 1.62, 23.68], [5.31, 0.4, 24.51], [2.61, 2.71, 25.03], [4.49, 2.59, 24.99], [0.78, 7.4, 6.51], [2.79, 8.17, 6.89], [0.26, 11.32, 7.18], [4.09, 6.32, 7.98], [1.36, 10.02, 7.89], [0.1, 8.22, 8.83], [2.73, 10.85, 8.85], [3.63, 9.44, 9.67], [1.81, 6.72, 9.81], [5.41, 10.87, 10.63], [2.73, 8.12, 10.62], [1.35, 9.07, 11.47], [4.07, 7.22, 11.55], [2.72, 10.87, 12.39], [0.0, 8.15, 12.39], [0.93, 6.79, 13.27], [4.51, 9.51, 13.27], [2.72, 8.15, 14.16], [0.0, 10.87, 14.16], [4.08, 6.36, 15.04], [1.36, 9.94, 15.04], [0.0, 8.15, 15.92], [2.72, 10.87, 15.92], [3.65, 9.51, 16.81], [1.79, 6.79, 16.81], [0.0, 10.87, 17.69], [2.72, 8.15, 17.69], [1.36, 9.08, 18.57], [4.08, 7.22, 18.57], [2.72, 10.87, 19.46], [0.0, 8.15, 19.46], [0.85, 6.86, 20.46], [4.54, 9.52, 20.39], [2.65, 8.27, 21.24], [0.05, 10.87, 21.3], [4.58, 5.41, 22.81], [1.4, 10.01, 22.26], [0.17, 7.9, 23.01], [2.72, 11.01, 23.19], [3.39, 9.96, 24.57], [2.47, 7.32, 23.37], [5.21, 5.16, 24.98], [3.2, 8.07, 24.96], [5.01, 7.57, 25.11], [0.78, 12.83, 6.51], [2.79, 13.61, 6.89], [0.26, 0.45, 7.18], [4.09, 11.75, 7.98], [1.36, 15.45, 7.89], [0.1, 13.65, 8.83], [2.73, 16.28, 8.85], [3.63, 14.88, 9.67], [1.81, 12.16, 9.81], [5.41, 0.0, 10.63], [2.73, 13.56, 10.62], [1.35, 14.5, 11.47], [4.07, 12.65, 11.55], [2.72, 0.0, 12.39], [0.0, 13.59, 12.39], [0.93, 12.23, 13.27], [4.51, 14.95, 13.27], [2.72, 13.59, 14.16], [0.0, 0.0, 14.16], [4.08, 11.8, 15.04], [1.36, 15.38, 15.04], [0.0, 13.59, 15.92], [2.72, 0.0, 15.92], [3.65, 14.95, 16.81], [1.79, 12.23, 16.81], [0.0, 0.0, 17.69], [2.72, 13.59, 17.69], [1.36, 14.52, 18.57], [4.08, 12.66, 18.57], [2.72, 0.0, 19.46], [0.0, 13.59, 19.46], [0.93, 12.22, 20.34], [4.53, 14.93, 20.4], [2.69, 13.58, 21.41], [0.03, 0.05, 21.19], [4.17, 11.76, 22.27], [1.41, 15.5, 22.09], [5.39, 13.76, 22.83], [2.75, 0.13, 22.98], [3.69, 15.04, 23.8], [1.81, 12.58, 23.63], [0.14, 11.16, 24.64], [2.62, 13.85, 24.83], [3.75, 12.59, 25.91], [2.28, 13.27, 36.7], [5.0, 13.27, 36.41], [4.09, 14.63, 34.29], [3.19, 11.92, 34.34], [2.28, 13.27, 31.98], [5.0, 13.27, 31.98], [4.1, 14.63, 29.67], [2.95, 11.87, 29.74], [2.32, 13.19, 27.39], [5.1, 13.43, 27.35], [4.09, 10.55, 36.7], [1.37, 10.56, 36.41], [0.47, 11.91, 34.29], [5.0, 9.2, 34.34], [4.09, 10.55, 31.98], [1.37, 10.55, 31.98], [0.2, 11.91, 29.58], [4.68, 9.24, 29.57], [3.46, 10.55, 26.64], [0.89, 10.61, 27.46], [2.28, 5.12, 36.7], [5.0, 5.12, 36.41], [4.09, 6.48, 34.29], [3.19, 3.76, 34.34], [2.28, 5.12, 31.98], [5.0, 5.12, 31.98], [4.01, 6.54, 29.66], [3.35, 3.72, 29.69], [2.35, 5.05, 26.95], [5.06, 5.14, 27.74], [0.47, 7.84, 36.7], [3.18, 7.84, 36.41], [2.28, 9.2, 34.29], [1.38, 6.48, 34.34], [0.47, 7.84, 31.98], [3.18, 7.84, 31.98], [2.01, 9.22, 29.56], [1.33, 6.5, 29.72], [0.13, 7.84, 26.98], [2.76, 7.75, 27.42], [4.09, 2.4, 36.7], [1.37, 2.4, 36.41], [0.47, 3.76, 34.29], [5.0, 1.05, 34.34], [4.09, 2.4, 31.98], [1.37, 2.4, 31.98], [0.67, 3.72, 29.64], [-0.07, 1.1, 29.55], [4.54, 2.45, 27.03], [1.77, 2.24, 27.39], [0.47, 15.99, 36.7], [3.18, 15.99, 36.41], [2.28, 1.04, 34.29], [1.38, 14.63, 34.34], [0.47, 15.99, 31.98], [3.18, 15.99, 31.98], [2.6, 1.04, 29.66], [1.34, 14.5, 29.69], [0.85, 15.9, 27.45], [3.56, 15.98, 27.48]], "largest_force_eV_per_A": 0.074}, "notes_on_the_results": {"warnings": ["CaGeN₂'s bare levels, and so the dipole, are those of its partly filled plane, and may be far from a real surface's. So may the line-up, where the crystals hardly bond.", "The joined cell has rearranged, moving an atom of N in CaGeN₂ by 1.7 Å, and another search could end elsewhere.", "Alone, the slab of CaGeN₂ has rearranged, moving an atom of N by 1.8 Å, much as in the joined cell. Its bare levels are that slab's, and the work is measured against it."]}, "run_times": ["structure search with the learned potential PET-MAD and D3 (192 atoms): 563 s on 16 vCPUs (AMD EPYC).", "r²SCAN+rVV10 potentials and edges of a bulk crystal in our DFT code (8 atoms): 5 s on 16 vCPUs (AMD EPYC).", "HSE06 band edges of a bulk crystal in our DFT code (8 atoms): 9 s on 16 vCPUs (Intel Xeon).", "r²SCAN+rVV10 relaxation of a slab in our DFT code, 3 runs (60 to 192 atoms): 96 to 1,690 s each on 16 vCPUs (AMD EPYC, Intel Xeon).", "r²SCAN+rVV10 single point of a slab in our DFT code, 3 runs (60 to 192 atoms): 124 to 465 s each on 16 vCPUs (AMD EPYC, Intel Xeon)."]}